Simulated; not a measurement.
{"reaction": "BH(CH3)2 + SiH4 → BH2CH3 + SiH3CH3", "what": "Exchange of ligands in the gas: CH3 on B changes places with H on the Si of SiH4.", "about": "One reaction of two uncharged molecules in the gas. The first is a precursor for atomic layer or chemical vapour deposition, a fragment of one or the product of its earlier exchanges, and the other a co-reactant, etchant, by-product or radical that it may meet. Such reactions run where doses overlap, and are only analogues of those on a surface. The reaction was listed by rule, so the same pair may react faster in another way, and its molecules may never have been made. Each is taken as a monomer, though some, such as BH3 and many of Al's, dimerise. Formulas show which atoms are joined, and no multiple bonds.", "method": {"program": "PySCF 2.15.1, in Gaussian basis sets with density fitting. Elements beyond Kr have scalar-relativistic core potentials, and lighter ones no relativity.", "search": "The learned potential OrbMol-v2 searched each molecule's shapes, conformers and spins. It sought the path from random guesses with the bonds half made, and by drawing the free molecules together, and followed each saddle down on both sides. Isomers of one complex are taken to interconvert freely.", "structures": "The lowest few forms of each molecule and the lowest path's saddles were relaxed in ωB97X-D3(BJ), in def2-TZVP with def2-SVP on C and H. So were that path's intermediates, and the reactants' complex and the deepest one where the potential binds them by over 34 kJ/mol, in one whole spin. That functional also gave the harmonic vibrations (by finite differences), the dipoles, the Mayer bond orders and the Hirshfeld charges, whose free atoms are spherical, spin-restricted Hartree–Fock ones.", "energies": "Single points on those structures in def2-TZVPD, with no counterpoise correction. ωB97M-V is the main method, and each molecule has the spin that is lowest in it. Open shells are unrestricted, and so is a singlet saddle, pair's complex or molecule with a partly filled d shell, where ωB97X-D3(BJ) finds that lower. Those states were tested for stability only in that functional, from which the others start. The d⁰ molecules of Cr, Ru and Os were tested too, unless a doubt says otherwise, but are taken as open shells only where all four functionals prefer that by 8 kJ/mol or more, since exact exchange favours it. Other singlet molecules are restricted and untested. r²SCAN has no exact exchange, and usually puts barriers too low. Spin–orbit coupling is left out, but for the levels of free O, OH and halogen atoms, which are from separate first-order PBE0 runs in our DFT code.", "CCSD(T)": "On restricted Hartree–Fock orbitals with a frozen core, in def2-TZVPP, plus MP2's change on going to def2-QZVPP. It isn't extrapolated to a complete basis. Transition metals' outer s and p shells, and the d shells of Ga to Br and In to I, are correlated in these valence bases with no counterpoise correction, which overbinds their saddles and complexes (by up to 26 kJ/mol, or 39%, in a few tests in MP2).", "thermal_terms": "Ideal gases at 1 bar, of rigid rotors with unscaled harmonic vibrations, each in one conformer. The entropy of modes under about 100 cm⁻¹ is damped by Grimme's formula. All the methods share these terms.", "rates": "Transition-state theory from the free reactants over each saddle, with Eckart's tunnelling. That is in series with their meeting, as hard spheres 5 Å across, and with the products' parting, by detailed balance with such a meeting (or for a single product, with its falling apart at kT/h). They're forward rates, in the limit of high pressure, with any complex in a steady state. An error of 10 kJ/mol changes one eightfold at 300 °C. The shared entropies' error can be tenfold too, and isn't in the spread."}, "known_errors": ["Against measurements on small molecules, ωB97M-V missed three of our five marks. Its reaction enthalpies are off by 7 kJ/mol on average (8%) in 27 cases with no transition metal, which passed, and by 20 (24%) in 14 with one, which missed. Its 16 rates of abstraction are off threefold on average, which passed. Its 12 other rates are off twentyfold, and their changes between like cases by 106%, which missed. The worst are its only two of transition metals: Ti(NMe2)4 with NH3 is ten million times too slow, for no known reason, and Fe(CO)4 with H2, which changes spin, 20,000 times too fast. Its 20 activation energies are off by 7 kJ/mol (42%), which missed. In that order CCSD(T), which lacks that Ti case, is off by 6%, 16%, elevenfold, eightfold and 21%. Four more cases have no calculated rate. Nearly all the rates are of silanes and germanes, and none is of Mo, W, Ru, Rh or Ir, nor of an exchange between centres, a silylation, an addition to an oxo or a transfer of O.", "In 47 random cases with a rate, most of them small, a separate search from other random starts gave one over ten times higher in 1 (2%), by 300,000 times, and over ten times lower in 2.", "DFT refines only the potential's lowest saddle for a stage, unless that fails. "], "molecules": {"BH(CH3)2": {"spin": "singlet", "reacting_bonds": ["B–C 1.57 Å, order 1.17"], "charges_e": ["B +0.19"], "dipole_D": 0.48, "symmetry_number": 2}, "SiH4": {"spin": "singlet", "reacting_bonds": ["Si–H 1.48 Å, order 0.96"], "charges_e": ["Si +0.29"], "dipole_D": 0.0, "symmetry_number": 12}, "BH2CH3": {"spin": "singlet", "reacting_bonds": ["B–H 1.20 Å, order 0.98"], "charges_e": ["B +0.18"], "dipole_D": 0.71, "symmetry_number": 1}, "SiH3CH3": {"spin": "singlet", "reacting_bonds": ["Si–C 1.87 Å, order 1.10"], "charges_e": ["Si +0.31"], "dipole_D": 0.83, "symmetry_number": 3}}, "reaction_enthalpy_at_298_K_kJ_mol": {"ωB97M-V": 14.8, "PW6B95-D3(BJ)": 15.2, "PBE0-D3(BJ)": 16.2, "r²SCAN-D4": 16.6, "CCSD(T)": 13.9, "range": "2.7 kJ/mol, 18% of their mean size", "signs": "agree"}, "of_which_zero_point_kJ_mol": 2.6, "reaction_entropy_at_298_K_J_mol_K": 8.9, "ωB97M-V_reaction_free_energy_at_1_bar_kJ_mol": {"100 °C": 11.2, "200 °C": 9.9, "300 °C": 8.5, "400 °C": 7.0}, "paths": [{"whole_spin": "singlet", "tries": 128, "path": "The lowest found. A lower one may exist.", "stages": [{"imaginary_mode_cm-1": "175i", "enthalpy_over_the_free_reactants_at_298_K_kJ_mol": {"ωB97M-V": 92.9, "PW6B95-D3(BJ)": 84.3, "PBE0-D3(BJ)": 75.9, "r²SCAN-D4": 83.0, "CCSD(T)": 96.3, "range": "20.4 kJ/mol, 24% of their mean size", "signs": "agree"}, "of_which_zero_point_kJ_mol": 19.8, "entropy_at_298_K_J_mol_K": -164.0, "parting": ["B–C 1.82 Å, order 0.60", "Si–H 1.78 Å, order 0.33"], "forming": ["B–H 1.24 Å, order 0.60", "Si–C 2.06 Å, order 0.61"], "other_bonds_between_the_two": ["B–Si 2.23 Å, order 0.36"], "charge_on_the_first_reactants_atoms_e": -0.06, "structure_Å": "C 0.00 0.00 0.00; H -0.92 0.56 0.26; H 0.01 -0.92 0.61; H -0.10 -0.31 -1.05; B 1.33 0.87 0.20; H 2.41 0.38 0.00; C 1.40 1.32 1.96; H 1.50 0.23 2.06; H 0.50 1.59 2.53; H 2.30 1.73 2.45; Si 1.21 3.01 0.79; H 1.20 3.80 2.07; H 1.28 1.85 -0.56; H -0.11 3.32 0.19; H 2.40 3.55 0.09"}]}], "rates": {"°C": [100, 200, 300, 400], "log10_rate_constant_cm3_per_molecule_and_s": {"ωB97M-V": [-27.9, -25.0, -23.0, -21.6], "PW6B95-D3(BJ)": [-26.7, -24.0, -22.2, -21.0], "PBE0-D3(BJ)": [-25.6, -23.1, -21.5, -20.3], "r²SCAN-D4": [-26.6, -23.9, -22.1, -20.9], "CCSD(T)": [-28.4, -25.4, -23.3, -21.9], "range": [2.8, 2.3, 1.8, 1.6]}, "ωB97M-V_log10_chance_per_collision": [-18.7, -15.8, -13.8, -12.5], "ωB97M-V_limited_at_300_°C_by": "a saddle", "ωB97M-V_tunnelling_factor_at_the_highest_saddle": [1.0, 1.0, 1.0, 1.0]}, "run_times": ["search over shapes, conformers and spins, with the learned potential OrbMol-v2, 4 runs (5 to 10 atoms): 13 to 22 s each on 4 vCPUs (AMD EPYC, Intel Xeon).", "ωB97X-D3(BJ) relaxations and vibrations, and single points in four functionals, in PySCF, 4 runs (5 to 10 atoms): 24 to 113 s each on 4 vCPUs (AMD EPYC, Intel Xeon).", "search for a reaction's path, with the learned potential OrbMol-v2, 2 runs (15 atoms): 333 to 355 s each on 16 vCPUs (AMD EPYC).", "ωB97X-D3(BJ) saddle search and vibrations, and single points in four functionals, in PySCF (15 atoms): 314 s on 8 vCPUs (Intel Xeon).", "CCSD(T) in a triple-zeta basis, and MP2 in that and a quadruple-zeta one, in PySCF (15 atoms): 708 s on 8 vCPUs (AMD EPYC).", "CCSD(T) in a triple-zeta basis, and MP2 in that and a quadruple-zeta one, in PySCF, 4 runs (5 to 10 atoms): 24 to 131 s each on 4 vCPUs (AMD EPYC)."]}